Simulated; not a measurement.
{"formula": "Ca3Si2N2", "space_group": "P2_1/m", "property": "plasma frequency and Fermi velocity", "method": {"name": "r²SCAN", "program": "The DFT code and BoltzTraP2 26.3.1", "known_error": "In our tests on 28 metals, its plasma frequencies missed the measured ones by 13% in the median and were mostly too high, most of all in the magnets Fe and FeSn, at 1.7 and 2.6 times the measured."}, "notes": ["BoltzTraP2 interpolated the bands from 612 irreducible k-points. The sums over the Fermi surface are at 300 K, without spin–orbit coupling. The plasma frequency is Drude's, unscreened. All electrons are taken to have one mean free path λ, which isn't calculated. Correlations that make electrons heavier are left out."], "caution": "Some of these results are doubtful; see the notes after them.", "structure": {"cell": {"a": 8.435, "b": 3.665, "c": 9.059, "beta": 112.24}, "sites": [["Ca", "2e", 0.0243, 0.25, 0.1712], ["Ca", "2e", 0.6152, 0.25, 0.8544], ["Ca", "2e", 0.8177, 0.25, 0.4425], ["Si", "2e", 0.2507, 0.25, 0.8476], ["Si", "2e", 0.4157, 0.25, 0.4449], ["N", "2e", 0.0691, 0.25, 0.6742], ["N", "2e", 0.1868, 0.25, 0.0082]], "relaxed_in": "r²SCAN", "starting_structure": "a guess, made by putting other elements into a known structure and scaling its cell"}, "values": {"plasma_frequency_eV": 2.52, "rms_fermi_velocity_1e5_m_per_s": 5.78, "resistivity_times_mean_free_path_1e-16_ohm_m2": 44.6, "lowest_plasma_frequency_eV": 0.6, "highest_plasma_frequency_eV": 4.27, "resistivity_times_mean_free_path_along_best_axis_1e-16_ohm_m2": 15.6, "resistivity_times_mean_free_path_along_worst_axis_1e-16_ohm_m2": 796}, "ground_state": {"method": "r²SCAN", "program": "dft", "energy_above_hull_meV_per_atom": 87, "magnetic_order": "none"}, "notes_on_the_results": {"notes": ["The plasma frequency is 4.27 eV along b, 0.70 normal to the ab plane and 0.60 along a, with a root mean square of 2.52. On their own k-mesh, these sums have 0.13 states per eV and atom at the Fermi level.", "The resistivity times λ is 15.6 × 10⁻¹⁶ Ω m² along b, 583 at 4° from the normal to the ab plane and 796 at 4° from a, with a harmonic mean of 44.6.", "Its free electrons move almost only along one direction. Such a metal often opens a gap by a Peierls distortion, which needs a larger cell or less symmetry than the relaxation allows."]}, "run_times": {"this_property": ["r²SCAN single point with band energies, 5 runs (14 atoms, 168 k-points): from 11 s (bands at 84 k-points) to 23 s (bands at 612 k-points) on 16 vCPUs (AMD EPYC), summing to 81 s.", "BoltzTraP2, band interpolation and Boltzmann transport, 3 runs (14 atoms, 3 bands): from 2 s (84 irreducible k-points) to 3 s (612 irreducible k-points) on 4 vCPUs (AMD EPYC), summing to 8 s.", "Together these used 22 vCPU-minutes."]}}